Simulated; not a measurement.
{"property": "nucleation of a metal on a surface: a small cluster, flat against heaped", "metal": "Ag", "atoms": 3, "substrate": "Ru(0001), with a full layer of H in fcc hollows", "series": ["Ag clusters on Ru(0001), with a full layer of H in fcc hollows, by the number of atoms", "Clusters of 3 atoms on Ru(0001), with a full layer of H in fcc hollows, by the metal", "Clusters of 3 Ag atoms, by the substrate"], "slab": "The slab was cut from the bulk crystal, with 4 atomic layers. The lowest 2 are held at the bulk's places. Its cell has 80 atoms.", "method": "Plane-wave PAW DFT, with a dipole correction, a 3×3 k-mesh and 0.15 eV of Gaussian smearing, from which the energies are extrapolated to none. r²SCAN+rVV10 (cutoff 510 eV) chose the structures. RPBE (510 eV) and PBEsol (510 eV) relaxed those again wherever they give a value, with no wider search. All are on r²SCAN+rVV10's lattice. In the DFT code each final energy had a search for lower electronic states with collinear spins, which doesn't try every magnetic order. There is no spin–orbit, zero-point or thermal term, and no vibrations were calculated. The free atom is in each method's lowest state, which needn't be the real atom's.", "search": "The learned potentials PET-MAD-S v1.6.0 and PET-OMat-S v1.0.0 (with D3) and a third one relaxed 370 random, grown and altered starts, and any that split or came within 4.3 Å of its periodic image was dropped. r²SCAN+rVV10 at 450 eV on a 2×2 k-mesh shifted off Γ began to relax 13 of their low structures, and went on with 4, of which 3 had the full settings. A potential also chose some of the relaxations' steps, but every structure here ends on DFT's own forces (at most 0.06 eV/Å, or 0.08 in the other relaxed methods).", "definitions": "A cluster is heaped if an atom sits on top of others, or stands over 1.2 Å above one and clearly further from the slab, so an upright one counts. Any other is called flat, and can be tilted, puckered or even three-dimensional. Either may be a saddle. One under which a bond of the slab has parted counts apart, as reacted. Reactions, alloying and defects weren't searched for. But for their difference, the energies are of the lower of flat and heaped, and a positive binding is a gain.", "known_errors": "This method missed our own marks against measurements. In r²SCAN+rVV10, dimers' binding on metals had a median error of 47% (0.09 eV; always guessing the measured median gives 34%), too strong in 6 of 14, with the right sign in 10 of 11 changes over 0.1 eV. Lone atoms' binding, nearly all on metals, had a median error of 26% (0.53 eV; always guessing the measured median gives 15%), too strong in 21 of 26, with the right sign in 48 of 62 changes over 0.1 eV. Whether the flat cluster of six is the lower gave the observed wetting in 50 of 59 pairs, and wrongly said 'wets' in 9 and 'does not wet' in 0, while guessing that metals alone are wetted gets 50. No nitride, silica or passivated face was among these. A search of twice the effort from another seed, on 25 random pairs of this sort, ended over 0.1 eV lower for 8 of 129 structures and as much higher for 1 (by at most 1.2 eV, or 11% of that one's binding against free atoms). It found 6 forms that the first hadn't, and missed 3. With a denser mesh (and a metal one layer thicker) or a wider sheet, the binding per atom of 12 clusters of four against free atoms moved by at most 0.09 eV (2%). Heaped less flat moved by at most 0.11 eV (10% of its mean size), but for one case whose new search missed the lowest heap, by 2.0 eV.", "energies_eV": {"heaped less flat, for the whole cluster (positive if flat is lower)": {"r²SCAN+rVV10": 0.29, "RPBE": -0.27, "PBEsol": 0.31}, "binding per atom, against lone adatoms": {"r²SCAN+rVV10": 0.3, "RPBE": 0.3, "PBEsol": 0.32}, "binding of the last atom, against a lone adatom": {"r²SCAN+rVV10": 0.69, "RPBE": 0.77, "PBEsol": 0.7}, "energy per atom over the bulk metal": {"r²SCAN+rVV10": 0.87, "RPBE": 0.6, "PBEsol": 0.8}, "binding per atom, against free atoms": {"r²SCAN+rVV10": 2.3, "RPBE": 1.41, "PBEsol": 2.29}}, "agreement_on_the_sign": {"heaped less flat, for the whole cluster (positive if flat is lower)": "the methods disagree", "binding per atom, against lone adatoms": "all 3 methods agree"}, "structures_in_r²SCAN+rVV10": {"surface_cell_ang": [[10.79, 0.0], [-5.39, 9.34]], "flat": {"shape": "planar", "raised_atoms": 0, "distances_between_neighbours_ang": [2.71, 2.71, 2.72], "each_atom's_nearest_in_the_slab_ang": ["H 2.08, H 2.27, H 2.28", "H 2.08, H 2.28, H 2.28", "H 2.08, H 2.27, H 2.27"], "heights_over_the_clean_slab's_highest_atom_but_H_ang": [2.44, 2.44, 2.44], "largest_move_of_a_slab_atom_but_H_ang": 0.05, "bader_charge_e": 0.45, "atoms'_Hirshfeld_moments_muB": [0.0, 0.0, 0.0], "moment_of_the_cell_muB": 0.0, "work_function_eV": 4.31, "binding_within_the_cluster_lifted_off_and_frozen_eV": 2.81, "binding_of_that_frozen_cluster_to_the_slab_eV": 4.09, "distance_to_its_periodic_image_ang": 8.1, "atoms_from_its_middle_ang": ["Ag -1.36 0.78 0.00", "Ag 0.00 -1.57 0.00", "Ag 1.36 0.78 0.00"], "nearest_slab_atoms_ang": ["H -2.74 1.58 -1.33", "H 0.00 -3.16 -1.33", "H 2.74 1.58 -1.33", "H 0.00 2.09 -1.27", "H 1.82 -1.05 -1.27", "H -1.82 -1.05 -1.27", "Ru -2.71 0.00 -2.42", "Ru -1.35 -2.34 -2.42", "Ru 1.35 -2.34 -2.42", "Ru 2.71 0.00 -2.42", "Ru -1.35 2.35 -2.42", "Ru 1.36 2.35 -2.42", "Ru 0.00 0.00 -2.49"]}, "heaped": {"shape": "planar", "raised_atoms": 1, "distances_between_neighbours_ang": [2.65, 2.65, 2.77], "each_atom's_nearest_in_the_slab_ang": ["H 2.09, H 2.15, H 2.24", "H 2.10, H 2.14, H 2.24", "H 3.87"], "heights_over_the_clean_slab's_highest_atom_but_H_ang": [2.48, 2.48, 4.73], "largest_move_of_a_slab_atom_but_H_ang": 0.02, "bader_charge_e": 0.35, "atoms'_Hirshfeld_moments_muB": [0.0, 0.0, 0.0], "moment_of_the_cell_muB": 0.0, "work_function_eV": 4.32, "binding_within_the_cluster_lifted_off_and_frozen_eV": 2.87, "binding_of_that_frozen_cluster_to_the_slab_eV": 3.74, "distance_to_its_periodic_image_ang": 8.0, "atoms_from_its_middle_ang": ["Ag 0.72 1.19 -0.75", "Ag -0.68 -1.21 -0.75", "Ag -0.04 0.02 1.50"], "nearest_slab_atoms_ang": ["H 2.08 1.95 -2.14", "H -0.65 -2.78 -2.14", "H -2.05 -0.42 -2.18", "H -0.66 1.99 -2.19", "H 0.84 -0.48 -2.23", "Ru -1.99 -1.98 -3.21", "Ru 0.72 2.71 -3.21", "Ru 2.08 0.37 -3.24", "Ru 0.72 -1.99 -3.24", "Ru -0.64 0.37 -3.25", "H -3.32 -2.74 -2.19", "H 0.72 4.25 -2.19"]}}, "lone_adatom": {"binding_against_the_free_atom_eV": {"r²SCAN+rVV10": 2.0, "RPBE": 1.11, "PBEsol": 1.97}, "in_r²SCAN+rVV10": {"each_atom's_nearest_in_the_slab_ang": ["H 2.10, H 2.10, H 2.10"], "heights_over_the_clean_slab's_highest_atom_but_H_ang": [2.35], "largest_move_of_a_slab_atom_but_H_ang": 0.03, "bader_charge_e": 0.33, "atoms'_Hirshfeld_moments_muB": [0.0], "moment_of_the_cell_muB": 0.0, "work_function_eV": 4.26}}, "free_atom's_unpaired_electrons": {"r²SCAN+rVV10": 1.0, "RPBE": 1.0, "PBEsol": 1.0}, "bulk_metal_cohesive_energy_eV": {"r²SCAN+rVV10": 3.17, "RPBE": 2.02, "PBEsol": 3.09}, "clean_slab_in_r²SCAN+rVV10": {"work_function_eV": 5.06}, "other_runs": "Those of the lone adatom, the clean slab and the other references are in this pair's record of two atoms, and each smaller cluster's in its own.", "run_times": ["relaxations with a learned potential, and not DFT, 4 runs (83 atoms): 1 to 14 s each on one shared H100.", "search for a cluster's structures on the learned potential PET-MAD-S v1.6.0 (83 atoms): 240 s on 8 vCPUs (Intel Xeon).", "search for a cluster's structures on the learned potential PET-OMat-S v1.0.0 (83 atoms): 115 s on 8 vCPUs (Intel Xeon).", "r²SCAN+rVV10 points of a first look at a cluster, in the DFT code, 4 runs (83 atoms): 53 to 151 s each on 8 vCPUs (AMD EPYC, AMD EPYC 9755, Intel Xeon).", "r²SCAN+rVV10 points of a first look at a cluster (first steps chosen on PET-MAD-S v1.6.0, corrected to them), in the DFT code, 5 runs (83 atoms): 95 to 179 s each on 8 vCPUs (AMD EPYC 9755, Intel Xeon).", "r²SCAN+rVV10 points of a first look at a cluster (first steps chosen on PET-OMat-S v1.0.0, corrected to them), in the DFT code, 4 runs (83 atoms): 95 to 148 s each on 8 vCPUs (AMD EPYC 9755, Intel Xeon).", "r²SCAN+rVV10 points that relax a cluster, with the search for lower states (first steps chosen on PET-MAD-S v1.6.0, corrected to them), in the DFT code (83 atoms): 884 s on 16 vCPUs (AMD EPYC).", "r²SCAN+rVV10 points that relax a cluster, with the search for lower states (first steps chosen on PET-OMat-S v1.0.0, corrected to them), in the DFT code (83 atoms): 996 s on 16 vCPUs (AMD EPYC).", "r²SCAN+rVV10 points that relax a cluster, with the search for lower states, in the DFT code (83 atoms): 914 s on 16 vCPUs (AMD EPYC).", "RPBE points that relax a cluster, with the search for lower states (first steps chosen on PET-MAD-S v1.6.0, corrected to them), in the DFT code (83 atoms): 636 s on 16 vCPUs (AMD EPYC 9755).", "PBEsol points that relax a cluster, with the search for lower states (first steps chosen on PET-MAD-S v1.6.0, corrected to them), in the DFT code (83 atoms): 1,089 s on 16 vCPUs (Intel Xeon).", "r²SCAN+rVV10 single points of a cluster lifted off its slab, with the search for lower states, in the DFT code, 2 runs (3 atoms): 62 to 96 s each on 8 vCPUs (AMD EPYC).", "RPBE points that relax a cluster, with the search for lower states, in the DFT code (83 atoms): 485 s on 16 vCPUs (Intel Xeon).", "PBEsol points that relax a cluster, with the search for lower states, in the DFT code (83 atoms): 549 s on 16 vCPUs (AMD EPYC 9755)."]}